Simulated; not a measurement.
{"formula": "CaZr2H7", "space_group": "I4mm", "property": "plasma frequency and Fermi velocity", "method": {"name": "r²SCAN", "program": "The DFT code and BoltzTraP2 26.3.1", "known_error": "In our tests on 28 metals, its plasma frequencies missed the measured ones by 13% in the median and were mostly too high, most of all in the magnets Fe and FeSn, at 1.7 and 2.6 times the measured."}, "notes": ["BoltzTraP2 interpolated the bands from 525 irreducible k-points. The sums over the Fermi surface are at 300 K, without spin–orbit coupling. The plasma frequency is Drude's, unscreened. All electrons are taken to have one mean free path λ, which isn't calculated. Correlations that make electrons heavier are left out."], "caution": "Some of these results are doubtful; see the notes after them.", "structure": {"cell": {"a": 3.437, "c": 15.404}, "sites": [["Ca", "2a", 0, 0, 0], ["Zr", "2a", 0, 0, 0.3246], ["Zr", "2a", 0, 0, 0.6659], ["H", "2a", 0, 0, 0.5279], ["H", "4b", 0, 0.5, 0.1023], ["H", "4b", 0, 0.5, 0.2474], ["H", "4b", 0, 0.5, 0.3997]], "relaxed_in": "r²SCAN", "starting_structure": "a guess, made by putting other elements into another crystal's structure, and relaxing or resizing it with learned potentials"}, "values": {"plasma_frequency_eV": 2.94, "rms_fermi_velocity_1e5_m_per_s": 7.02, "resistivity_times_mean_free_path_1e-16_ohm_m2": 40.1, "lowest_plasma_frequency_eV": 0.2, "highest_plasma_frequency_eV": 3.6, "resistivity_times_mean_free_path_along_best_axis_1e-16_ohm_m2": 26.8, "resistivity_times_mean_free_path_along_worst_axis_1e-16_ohm_m2": null}, "ground_state": {"method": "r²SCAN", "program": "dft", "energy_above_hull_meV_per_atom": 0, "magnetic_order": "none"}, "notes_on_the_results": {"notes": ["The plasma frequency is 3.60 eV in the ab plane and 0.20 along c, with a root mean square of 2.94. On their own k-mesh, these sums have 0.061 states per eV and atom at the Fermi level.", "The resistivity times λ is 26.8 × 10⁻¹⁶ Ω m² in the ab plane and 8300 along c, with a harmonic mean of 40.1. A product of over 999 isn't given as a value, since it is only rough, and the k-mesh's noise can make it far too low.", "A plasma frequency under 0.2 eV may be mostly the k-mesh's noise."]}, "run_times": {"this_property": ["r²SCAN single point with band energies (10 atoms, 512 k-points, bands at 87 k-points): 20 s on 4 vCPUs (Intel Xeon).", "r²SCAN single point with band energies, 4 runs (10 atoms, 512 k-points): from 8 s to 11 s (both of those: bands at 320 k-points) on 16 vCPUs (Intel Xeon), summing to 38 s.", "BoltzTraP2, band interpolation and Boltzmann transport, 3 runs (10 atoms, 3 bands): from 4 s (212 irreducible k-points) to 6 s (525 irreducible k-points) on 4 vCPUs (Intel Xeon), summing to 16 s.", "Together these used 13 vCPU-minutes."]}}